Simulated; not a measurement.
{"reaction": "Pt(CH3)2(CO)2 + Si2H6 → Pt(SiH3)(CH3)(CO)2 + SiH3CH3", "what": "Silylation in the gas: CH3 on Pt changes places with SiH3 on the Si of Si2H6.", "about": "One reaction of two uncharged molecules in the gas. The first is a precursor for atomic layer or chemical vapour deposition, a fragment of one or the product of its earlier exchanges, and the other a co-reactant, etchant, by-product or radical that it may meet. Such reactions run where doses overlap, and are only analogues of those on a surface. The reaction was listed by rule, so the same pair may react faster in another way, and its molecules may never have been made. Each is taken as a monomer, though some, such as BH3 and many of Al's, dimerise. Formulas show which atoms are joined, and no multiple bonds.", "method": {"program": "PySCF 2.15.1, in Gaussian basis sets with density fitting. Elements beyond Kr have scalar-relativistic core potentials, and lighter ones no relativity.", "search": "The learned potential OrbMol-v2 searched each molecule's shapes, conformers and spins. It sought the path from random guesses with the bonds half made, and by drawing the free molecules together, and followed each saddle down on both sides. Isomers of one complex are taken to interconvert freely.", "structures": "The lowest few forms of each molecule and the lowest path's saddles were relaxed in ωB97X-D3(BJ), in def2-TZVP with def2-SVP on C and H. So were that path's intermediates, and the reactants' complex and the deepest one where the potential binds them by over 34 kJ/mol, in one whole spin. That functional also gave the harmonic vibrations (by finite differences), the dipoles, the Mayer bond orders and the Hirshfeld charges, whose free atoms are spherical, spin-restricted Hartree–Fock ones.", "energies": "Single points on those structures in def2-TZVPD, with no counterpoise correction. ωB97M-V is the main method, and each molecule has the spin that is lowest in it. Open shells are unrestricted, and so is a singlet saddle, pair's complex or molecule with a partly filled d shell, where ωB97X-D3(BJ) finds that lower. Those states were tested for stability only in that functional, from which the others start. The d⁰ molecules of Cr, Ru and Os were tested too, unless a doubt says otherwise, but are taken as open shells only where all four functionals prefer that by 8 kJ/mol or more, since exact exchange favours it. Other singlet molecules are restricted and untested. r²SCAN has no exact exchange, and usually puts barriers too low. Spin–orbit coupling is left out, but for the levels of free O, OH and halogen atoms, which are from separate first-order PBE0 runs in our DFT code.", "CCSD(T)": "On restricted Hartree–Fock orbitals with a frozen core, in def2-TZVPP, plus MP2's change on going to def2-QZVPP. It isn't extrapolated to a complete basis. Transition metals' outer s and p shells, and the d shells of Ga to Br and In to I, are correlated in these valence bases with no counterpoise correction, which overbinds their saddles and complexes (by up to 26 kJ/mol, or 39%, in a few tests in MP2).", "thermal_terms": "Ideal gases at 1 bar, of rigid rotors with unscaled harmonic vibrations, each in one conformer. The entropy of modes under about 100 cm⁻¹ is damped by Grimme's formula. All the methods share these terms.", "rates": "Transition-state theory from the free reactants over each saddle, with Eckart's tunnelling. That is in series with their meeting, as hard spheres 5 Å across, and with the products' parting, by detailed balance with such a meeting (or for a single product, with its falling apart at kT/h). They're forward rates, in the limit of high pressure, with any complex in a steady state. An error of 10 kJ/mol changes one eightfold at 300 °C. The shared entropies' error can be tenfold too, and isn't in the spread."}, "known_errors": ["Against measurements on small molecules, ωB97M-V missed three of our five marks. Its reaction enthalpies are off by 7 kJ/mol on average (8%) in 27 cases with no transition metal, which passed, and by 20 (24%) in 14 with one, which missed. Its 16 rates of abstraction are off threefold on average, which passed. Its 12 other rates are off twentyfold, and their changes between like cases by 106%, which missed. The worst are its only two of transition metals: Ti(NMe2)4 with NH3 is ten million times too slow, for no known reason, and Fe(CO)4 with H2, which changes spin, 20,000 times too fast. Its 20 activation energies are off by 7 kJ/mol (42%), which missed. In that order CCSD(T), which lacks that Ti case, is off by 6%, 16%, elevenfold, eightfold and 21%. Four more cases have no calculated rate. Nearly all the rates are of silanes and germanes, and none is of Mo, W, Ru, Rh or Ir, nor of an exchange between centres, a silylation, an addition to an oxo or a transfer of O.", "In 47 random cases with a rate, most of them small, a separate search from other random starts gave one over ten times higher in 1 (2%), by 300,000 times, and over ten times lower in 2.", "DFT refines only the potential's lowest saddle for a stage, unless that fails. "], "molecules": {"Pt(CH3)2(CO)2": {"spin": "singlet", "reacting_bonds": ["Pt–C 2.09 Å, order 0.88"], "charges_e": ["Pt +0.27"], "dipole_D": 1.46, "symmetry_number": 2}, "Si2H6": {"spin": "singlet", "reacting_bonds": ["Si–Si 2.33 Å, order 0.95"], "charges_e": ["Si +0.20"], "dipole_D": 0.0, "symmetry_number": 6}, "Pt(SiH3)(CH3)(CO)2": {"spin": "singlet", "reacting_bonds": ["Pt–Si 2.36 Å, order 0.83"], "charges_e": ["Pt +0.19"], "dipole_D": 2.57, "symmetry_number": 1}, "SiH3CH3": {"spin": "singlet", "reacting_bonds": ["Si–C 1.87 Å, order 1.10"], "charges_e": ["Si +0.31"], "dipole_D": 0.83, "symmetry_number": 3}}, "reaction_enthalpy_at_298_K_kJ_mol": {"ωB97M-V": -93.1, "PW6B95-D3(BJ)": -85.0, "PBE0-D3(BJ)": -80.1, "r²SCAN-D4": -77.4, "CCSD(T)": -80.9, "range": "15.7 kJ/mol, 19% of their mean size", "signs": "agree"}, "of_which_zero_point_kJ_mol": 1.7, "reaction_entropy_at_298_K_J_mol_K": -4.1, "ωB97M-V_reaction_free_energy_at_1_bar_kJ_mol": {"100 °C": -91.4, "200 °C": -90.8, "300 °C": -90.1, "400 °C": -89.3}, "paths": [{"whole_spin": "singlet", "tries": 216, "path": "The lowest found. A lower one may exist.", "stages": [{"saddle_between": "the reactants' complex and an intermediate that of the reacting bonds has only the old Pt–C and the new Pt–Si, by descents in DFT", "imaginary_mode_cm-1": "216i", "enthalpy_over_the_free_reactants_at_298_K_kJ_mol": {"ωB97M-V": 82.5, "PW6B95-D3(BJ)": 81.9, "PBE0-D3(BJ)": 79.3, "r²SCAN-D4": 82.9, "CCSD(T)": 86.8, "range": "7.5 kJ/mol, 9% of their mean size", "signs": "agree"}, "of_which_zero_point_kJ_mol": 8.7, "entropy_at_298_K_J_mol_K": -180.4, "parting": ["Pt–C 2.13 Å, order 0.82", "Si–Si 2.44 Å, order 0.88"], "forming": ["Pt–Si 2.73 Å, order 0.21", "Si–C 3.01 Å, order 0.03"], "other_bonds_between_the_two": ["Pt–Si 2.71 Å, order 0.24"], "charge_on_the_first_reactants_atoms_e": 0.14, "structure_Å": "Pt 0.00 0.00 0.00; C -0.92 1.21 -1.45; H -1.89 1.61 -1.13; H -0.26 2.07 -1.67; H -1.06 0.65 -2.38; C 1.45 -0.21 -1.54; H 1.67 0.75 -2.03; H 1.01 -0.89 -2.29; H 2.40 -0.65 -1.20; C 1.00 -1.36 1.01; O 1.60 -2.16 1.52; C -1.80 -0.44 0.65; O -2.86 -0.72 0.92; Si 1.95 1.76 0.68; H 2.12 2.53 -0.57; H 2.91 0.63 0.75; H 2.39 2.64 1.81; Si -0.27 2.19 1.61; H 0.05 3.63 1.37; H -0.09 1.89 3.05; H -1.71 2.10 1.31"}, {"saddle_between": "an intermediate that of the reacting bonds has only the old Pt–C and the new Pt–Si and the products' complex, by descents on the potential, whose saddle is like this one", "imaginary_mode_cm-1": "292i", "enthalpy_over_the_free_reactants_at_298_K_kJ_mol": {"ωB97M-V": 79.0, "PW6B95-D3(BJ)": 88.8, "PBE0-D3(BJ)": 87.6, "r²SCAN-D4": 91.1, "CCSD(T)": 89.0, "range": "12.1 kJ/mol, 14% of their mean size", "signs": "agree"}, "of_which_zero_point_kJ_mol": 9.1, "entropy_at_298_K_J_mol_K": -183.0, "parting": ["Pt–C 2.40 Å, order 0.29", "Si–Si 3.32 Å, order 0.00"], "forming": ["Pt–Si 2.36 Å, order 0.81", "Si–C 2.14 Å, order 0.79"], "other_bonds_between_the_two": ["Pt–Si 2.51 Å, order 0.43", "C–Si 2.78 Å, order 0.25"], "charge_on_the_first_reactants_atoms_e": 0.16, "structure_Å": "Pt 0.00 0.00 0.00; C 0.39 0.74 -2.24; H -0.17 1.26 -3.04; H 1.05 1.51 -1.83; H 0.98 -0.06 -2.70; C 2.16 -0.26 -0.07; H 2.63 0.72 -0.27; H 2.50 -0.94 -0.86; H 2.53 -0.64 0.89; C 0.28 1.89 0.71; O 0.48 2.92 1.13; C -1.45 -0.51 1.14; O -2.26 -0.86 1.85; Si 0.31 -2.29 -0.47; H 1.28 -2.95 0.45; H 0.80 -2.45 -1.87; H -0.97 -3.05 -0.37; Si -1.60 -0.01 -1.94; H -2.58 -0.89 -1.24; H -1.43 -0.73 -3.23; H -2.32 1.27 -2.15"}], "lowest_complexes_found": [{"what": "an intermediate that of the reacting bonds has only the old Pt–C and the new Pt–Si", "enthalpy_over_the_free_reactants_at_298_K_kJ_mol": {"ωB97M-V": -29.6, "PW6B95-D3(BJ)": -10.1, "PBE0-D3(BJ)": -15.9, "r²SCAN-D4": -9.6, "range": "20.0 kJ/mol, 123% of their mean size", "signs": "agree"}, "entropy_at_298_K_J_mol_K": -174.5, "parting": ["Pt–C 2.16 Å, order 0.74", "Si–Si 2.98 Å, order 0.21"], "forming": ["Pt–Si 2.36 Å, order 0.74", "Si–C 2.99 Å, order 0.10"], "other_bonds_between_the_two": ["Pt–Si 2.36 Å, order 0.74"], "charge_on_the_first_reactants_atoms_e": 0.16}]}], "rates": {"°C": [100, 200, 300, 400], "log10_rate_constant_cm3_per_molecule_and_s": {"ωB97M-V": [-27.6, -25.0, -23.3, -22.1], "PW6B95-D3(BJ)": [-28.4, -25.7, -23.8, -22.5], "PBE0-D3(BJ)": [-28.3, -25.5, -23.7, -22.4], "r²SCAN-D4": [-28.7, -25.9, -24.0, -22.7], "CCSD(T)": [-28.6, -25.8, -24.0, -22.7], "range": [1.1, 0.9, 0.7, 0.6]}, "ωB97M-V_log10_chance_per_collision": [-18.0, -15.5, -13.9, -12.7], "ωB97M-V_limited_at_300_°C_by": "a saddle", "ωB97M-V_tunnelling_factor_at_the_highest_saddle": [1.0, 1.0, 1.0, 1.0]}, "doubts": ["Some of these results are doubtful; see the notes after them."], "notes_on_the_results": {"doubts": ["Only one of the two searches found the lowest saddle, and it found no other near it. So this pair's saddles are easily missed, and a far lower one may exist."]}, "run_times": ["search over shapes, conformers and spins, with the learned potential OrbMol-v2, 4 runs (8 to 13 atoms): 14 to 45 s each on 4 vCPUs (AMD EPYC, Intel Xeon).", "ωB97X-D3(BJ) relaxations and vibrations, and single points in four functionals, in PySCF, 2 runs (13 atoms): 477 to 626 s each on 8 vCPUs (AMD EPYC, Intel Xeon).", "ωB97X-D3(BJ) relaxations and vibrations, and single points in four functionals, in PySCF, 2 runs (8 atoms): 60 to 72 s each on 4 vCPUs (AMD EPYC).", "search for a reaction's path, with the learned potential OrbMol-v2, 2 runs (21 atoms): 470 to 1,347 s each on 16 vCPUs (AMD EPYC, Intel Xeon).", "ωB97X-D3(BJ) saddle search and vibrations, and single points in four functionals, in PySCF, 2 runs (21 atoms): 2,353 to 5,098 s each on 8 vCPUs (AMD EPYC).", "ωB97X-D3(BJ) relaxation of a complex, its vibrations, and single points in four functionals, in PySCF (21 atoms): 2,652 s on 8 vCPUs (AMD EPYC).", "CCSD(T) in a triple-zeta basis, and MP2 in that and a quadruple-zeta one, in PySCF, 2 runs (21 atoms): 8,770 to 10,159 s each on 32 vCPUs (AMD EPYC, Intel Xeon).", "CCSD(T) in a triple-zeta basis, and MP2 in that and a quadruple-zeta one, in PySCF, 2 runs (13 atoms): 2,012 to 2,354 s each on 16 vCPUs (AMD EPYC, Intel Xeon).", "CCSD(T) in a triple-zeta basis, and MP2 in that and a quadruple-zeta one, in PySCF, 2 runs (8 atoms): 39 to 59 s each on 4 vCPUs (AMD EPYC)."]}